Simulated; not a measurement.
{"formula": "OsOF3", "space_group": "P2_12_12_1", "property": "effective masses", "method": {"name": "r²SCAN without spin–orbit coupling or phonons, as the bare bands' conductivity masses, averaged over each edge's carriers at 300 K", "program": "The DFT code and BoltzTraP2 26.3.1"}, "notes": ["A carrier's mass is the harmonic mean over directions.", "The distance to the next band is the least at one k-point, among the states within 0.1 eV of the edge.", "Spin–orbit coupling on its heavy atoms can change the masses markedly.", "The moments are held in their order, which a real crystal may have lost at 300 K. Another order, even of nearly the same energy, can halve or double a heavy mass.", "Values are capped at 50 mₑ. A heavier mass is only rough, and the interpolation's noise can make it far too light.", "Coordinates of k are in the reciprocal axes of the conventional cell.", "The remaining notes are on the crystal's structure and ground state.", "With spin–orbit coupling a gap in r²SCAN is usually too narrow, so it needn't be nearer the real one than the gap without.", "The magnetic orders were compared without spin–orbit coupling, which is strong on Os, and can change which is lowest.", "r²SCAN can choose the wrong magnetic order, or give one to a crystal that really has none."], "caution": "Some of these results are doubtful; see the notes after them.", "values": {"electron_mass_mₑ": 7.0, "electron_masses_by_direction_mₑ": {"along c": 3.4, "along a": 13, "along b": 16}, "electron_density_of_states_mass_mₑ": 10, "effective_density_of_conduction_states_at_300_K_per_cm3": 8.3e+20, "conduction_bottom_at": "near k = (0.02, 0.23, 0.03)", "distance_to_the_next_conduction_band_of_its_spin_eV": 0.03, "hole_mass_mₑ": 0.88, "hole_masses_by_direction_mₑ": {"along b": 0.3, "along c": 9.4, "along a": "over 50"}, "hole_density_of_states_mass_mₑ": 5.4, "effective_density_of_valence_states_at_300_K_per_cm3": 3.1e+20, "valence_top_at": "zone-boundary point k = (0, 0.5, 0)", "distance_to_the_next_valence_band_of_its_spin_eV": 0.0}, "structure": {"cell": {"a": 4.956, "b": 5.427, "c": 9.034}, "sites": [["Os", "4a", 0.1443, 0.1285, 0.1412], ["O", "4a", 0.0104, 0.3903, 0.2477], ["F", "4a", 0.0297, 0.8735, 0.7423], ["F", "4a", 0.1792, 0.631, 0.4984], ["F", "4a", 0.2124, 0.1064, 0.5116]], "relaxed_in": "r²SCAN", "starting_structure": "a guess, made by putting other elements into another crystal's structure, and relaxing or resizing it with learned potentials"}, "ground_state": {"method": "r²SCAN", "program": "dft", "energy_above_hull_meV_per_atom": 0, "magnetic_order": "antiferromagnetic"}, "notes_on_the_results": {"notes": ["Holes, whose edge lies at the zone-boundary point k = (0, 0.5, 0): 0.30 mₑ along b, 9.37 along c and 710 along a, with a harmonic mean of 0.88. Their density-of-states mass, with all bands and valleys, is 5.38 mₑ. At the edge's own wavevector, the next band of its spin lies 0.14 eV lower. Among the states within 0.1 eV of the edge, that vertical distance falls to zero.", "HSE06 puts the conduction bottom at zone-boundary point k = (0.5, 0.5, 0), so the electrons' masses may differ from these.", "HSE06 puts the valence top at zone-boundary point k = (0.5, 0.5, 0), so the holes' masses may differ from these.", "The gap of these bands, 0.79 eV, is well under HSE06's, 2.15, so their edges may be other states than the real ones, or have other shapes.", "The remaining notes are on the crystal's structure and ground state.", "An estimate puts this formula's other structure higher. It rests on a stored DFT result in the DFT code's r²SCAN+rVV10, shifted by a fit to the scale of the DFT code's r²SCAN. Only the shift depends on a structure that a learned potential relaxed.", "Without a U, the gap in r²SCAN of a compound with moments on an open d shell can be several times too narrow."], "on_the_method": {"known_error": "We have no test on magnets or on bands as narrow as its electrons', whose masses depend strongly on the functional, and whose real carriers often hop as small polarons."}}, "run_times": {"this_property": ["r²SCAN single point with band energies, 7 runs (20 atoms, 160 k-points, spin-polarised): from 13 s (bands at 1 k-point) to 2.4 min (bands at 289 k-points) on 16 vCPUs, summing to 9.7 min.", "BoltzTraP2, band interpolation and Boltzmann transport (20 atoms, 16 bands, 700 irreducible k-points): 28 s on 4 vCPUs (AMD EPYC).", "Together these used 2.6 vCPU-hours."]}}